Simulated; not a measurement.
{"series": "Grain boundaries in TiC (rock salt): symmetric tilt about [-111]", "what_changes": "the tilt angle, which is 0° on (110)", "about": "These values are gathered from the members' own records, and the series may have further members that aren't given here. A pair of members is compared in the methods that have both. The methods disagree on it if two put it in opposite orders, each by more than any stated margin, and it's otherwise too close to tell if one is within that margin. Signs are counted likewise. A percentage is null where the mean size is within the margin. Agreement between methods doesn't show that they're right.", "quantities": [{"quantity": "the boundary's energy, in J/m²", "methods_and_checks": [{"for": ["38.2°, Σ7 (321)[-111] symmetric tilt boundary"], "about": "DFT at 0 K in the DFT code, on the lowest form that a search with potentials found, but for any that was set aside. r²SCAN relaxed it, and PBEsol and RPBE are single points, scaled to their own bulk volumes. The boundary has the crystal's own composition. The parted faces keep the boundary's repeat, with no larger reconstruction, and may keep part of the boundary. A larger repeat or a further search may find a weaker cut. Our energies of conducting compounds' boundaries have no lab check, as we found no usable measurement."}, {"for": ["60°, Σ3 (112)[1-10] symmetric tilt boundary"], "about": "DFT at 0 K in the DFT code, on the lowest form that a search with potentials found, but for any that was set aside. r²SCAN relaxed it, and PBEsol and RPBE are single points, scaled to their own bulk volumes. The boundary has the crystal's own composition. The parted faces keep the boundary's repeat, or a small multiple of it, with no larger reconstruction, and may keep part of the boundary. A larger repeat or a further search may find a weaker cut. Our energies of conducting compounds' boundaries have no lab check, as we found no usable measurement."}], "members": [{"member": "38.2°, Σ7 (321)[-111] symmetric tilt boundary", "r²SCAN": 2.554, "PBEsol": 2.5, "RPBE": 2.176}, {"member": "60°, Σ3 (112)[1-10] symmetric tilt boundary", "r²SCAN": 2.003, "PBEsol": 1.749, "RPBE": 1.645}], "agreement": {"margin": 0.02, "all methods": {"on_each_member's_sign": {"agree": 2, "disagree": 0}, "on_each_pair's_order": {"agree": 1, "disagree": 0}}, "PBEsol against r²SCAN": {"on_each_member's_sign": {"agree": 2, "disagree": 0}, "on_each_pair's_order": {"agree": 1, "disagree": 0}, "mean_difference": -0.154, "mean_absolute_difference_as_percent_of_the_mean_size": 6.8, "mean_absolute_difference_in_changes_between_members_as_percent_of_their_mean_size": 36.3}, "RPBE against r²SCAN": {"on_each_member's_sign": {"agree": 2, "disagree": 0}, "on_each_pair's_order": {"agree": 1, "disagree": 0}, "mean_difference": -0.368, "mean_absolute_difference_as_percent_of_the_mean_size": 16.2, "mean_absolute_difference_in_changes_between_members_as_percent_of_their_mean_size": 3.6}}}, {"quantity": "the work of separation, in J/m²", "methods_and_checks": [{"for": ["38.2°, Σ7 (321)[-111] symmetric tilt boundary"], "about": "DFT at 0 K in the DFT code, on the lowest form that a search with potentials found, but for any that was set aside. r²SCAN relaxed it, and PBEsol and RPBE are single points, scaled to their own bulk volumes. The boundary has the crystal's own composition. The parted faces keep the boundary's repeat, with no larger reconstruction, and may keep part of the boundary. A larger repeat or a further search may find a weaker cut. Our energies of conducting compounds' boundaries have no lab check, as we found no usable measurement."}, {"for": ["60°, Σ3 (112)[1-10] symmetric tilt boundary"], "about": "DFT at 0 K in the DFT code, on the lowest form that a search with potentials found, but for any that was set aside. r²SCAN relaxed it, and PBEsol and RPBE are single points, scaled to their own bulk volumes. The boundary has the crystal's own composition. The parted faces keep the boundary's repeat, or a small multiple of it, with no larger reconstruction, and may keep part of the boundary. A larger repeat or a further search may find a weaker cut. Our energies of conducting compounds' boundaries have no lab check, as we found no usable measurement."}], "members": [{"member": "38.2°, Σ7 (321)[-111] symmetric tilt boundary", "r²SCAN": 3.96, "PBEsol": 4.21, "RPBE": 3.26}, {"member": "60°, Σ3 (112)[1-10] symmetric tilt boundary", "r²SCAN": 4.08, "PBEsol": 4.54, "RPBE": 3.31}], "agreement": {"margin": 0.04, "all methods": {"on_each_member's_sign": {"agree": 2, "disagree": 0}, "on_each_pair's_order": {"agree": 1, "disagree": 0}}, "PBEsol against r²SCAN": {"on_each_member's_sign": {"agree": 2, "disagree": 0}, "on_each_pair's_order": {"agree": 1, "disagree": 0}, "mean_difference": 0.355, "mean_absolute_difference_as_percent_of_the_mean_size": 8.8, "mean_absolute_difference_in_changes_between_members_as_percent_of_their_mean_size": 175.0}, "RPBE against r²SCAN": {"on_each_member's_sign": {"agree": 2, "disagree": 0}, "on_each_pair's_order": {"agree": 1, "disagree": 0}, "mean_difference": -0.735, "mean_absolute_difference_as_percent_of_the_mean_size": 18.3, "mean_absolute_difference_in_changes_between_members_as_percent_of_their_mean_size": 58.3}}}, {"quantity": "the excess volume, in Å³/Å²", "methods_and_checks": [{"for": ["38.2°, Σ7 (321)[-111] symmetric tilt boundary"], "about": "DFT at 0 K in the DFT code, on the lowest form that a search with potentials found, but for any that was set aside. r²SCAN relaxed it, and PBEsol and RPBE are single points, scaled to their own bulk volumes. The boundary has the crystal's own composition. The parted faces keep the boundary's repeat, with no larger reconstruction, and may keep part of the boundary. A larger repeat or a further search may find a weaker cut. Our energies of conducting compounds' boundaries have no lab check, as we found no usable measurement."}, {"for": ["60°, Σ3 (112)[1-10] symmetric tilt boundary"], "about": "DFT at 0 K in the DFT code, on the lowest form that a search with potentials found, but for any that was set aside. r²SCAN relaxed it, and PBEsol and RPBE are single points, scaled to their own bulk volumes. The boundary has the crystal's own composition. The parted faces keep the boundary's repeat, or a small multiple of it, with no larger reconstruction, and may keep part of the boundary. A larger repeat or a further search may find a weaker cut. Our energies of conducting compounds' boundaries have no lab check, as we found no usable measurement."}], "members": [{"member": "38.2°, Σ7 (321)[-111] symmetric tilt boundary", "r²SCAN": 0.33}, {"member": "60°, Σ3 (112)[1-10] symmetric tilt boundary", "r²SCAN": -0.01}]}]}